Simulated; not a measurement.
{"material": "Fddd Ag₂SO₄(001) on P6₃mc InN(10-10)", "family": "junctions of semiconductors and insulators", "design": {"substrate": "InN", "film": "Ag2SO4", "fit": 1}, "method": "One abrupt interface between two stoichiometric slabs in vacuum, at 0 K, with the film strained to the substrate. Indices are on the axes of each space group's standard setting. Each crystal was relaxed beforehand in r²SCAN+rVV10 in VASP. The learned potential PET-MAD ranked its faces and endings, and with D3 chose the arrangement, and but for magnetic metals and some other magnets set the film's thinning and inner displacements and each slab's far face, which DFT holds as they are. r²SCAN+rVV10 in our DFT code (PAW, 480 eV, dipole correction) relaxed up to 6 Å on each side of the interface, and the same atoms of each slab alone, for up to three pairs of endings. The values are those of the pair with the highest work of separation less the cost of its two cuts, which is the potential's less what the bare slabs gain in DFT. Band edges are those of the unstrained bulk crystals in HSE06, plus any spin–orbit shift from r²SCAN in VASP, lined up by the atoms' potentials in each slab's middle, and followed to the interface along any field there.", "check_against_measurements": {"summary": "The valence offsets were compared with published measurements on 103 pairs, whatever face was measured, and the conduction offsets on 40, many of them derived from measured gaps. They were 0.91 and 0.93 eV off (root mean square). Half of the valence offsets were within 0.38 eV, but 19 missed by over 1 eV, and the worst by 3.9 eV. Sorted afterwards, those with a face that is said to be made neutral by a partly filled plane, or with a warning of a field, did no better than predicting no change, and those with a gap of over 6 eV were about 1.2 eV off. The work and the dipole are unchecked. About a fifth of the library was added after this comparison: most of its magnets, ordered alloys and semimetals, every crystal of over 24 atoms, and those with Pr, Nd or a noble gas.", "properties": {"valence offset": {"bar": "missed, with a mean error in a change of 0.92 eV, against a bar of 0.35 and 1.76 for predicting no change", "least_change_taken_as_resolved": "0.95 eV"}, "conduction offset": {"bar": "missed, with a mean error in a change of 0.70 eV, against a bar of 0.35 and 1.42 for predicting no change", "least_change_taken_as_resolved": "0.95 eV"}}}, "known_limit": "Our DFT code often warns that a k-mesh, which is shifted off Γ, lacks the crystal's symmetry. For 107 bulk crystals with that warning, the HSE06 gaps were within 0.1 eV of VASP's. Its effect on the slabs is untested.", "warnings": ["Nothing tests how far the two crystals would react in time, or whether this interface could be grown. Other faces, endings or oxygen contents can give very different values."], "caution": "Some of these results are doubtful; see the notes after them.", "substrate": {"formula": "InN", "space_group": "P6_3mc", "lattice_lengths_A": [3.54, 3.54, 5.723], "face": "(10-10)", "cells_in_the_ending": 1, "outer_planes_before_relaxing": "InN, InN at 1.0 Å", "on_the_relaxed_bare_face": "each element's outermost atom lies at a depth of 0.0 Å for N and 0.3 Å for In", "hse06_gap_eV": 0.68, "r2scan_rvv10_gap_without_spin_orbit_coupling_eV": 0.04, "spin_orbit_coupling_included": true, "bare_ionisation_energy_eV": 5.9, "bare_electron_affinity_eV": 5.21}, "film": {"formula": "Ag2SO4", "space_group": "Fddd", "lattice_lengths_A": [5.774, 10.155, 12.617], "face": "(001)", "cells_in_the_ending": 1, "outer_planes_before_relaxing": "O₂, Ag₂S at 0.9 Å, O₂ at 1.7 Å", "on_the_relaxed_bare_face": "each element's outermost atom lies at a depth of 0.0 Å for O, 0.8 Å for Ag and 0.9 Å for S", "note": "The lattice lengths are the unstrained crystal's, and the bare levels the strained film's.", "hse06_gap_eV": 3.16, "r2scan_rvv10_gap_without_spin_orbit_coupling_eV": 1.77, "spin_orbit_coupling_included": true, "bare_ionisation_energy_eV": 6.94, "bare_electron_affinity_eV": 3.78}, "fit": "2 cells of Ag₂SO₄(001) on 3 of InN(10-10), with [100] along [0001], in 60.8 Å² and 180 atoms; the film is strained by +4.6% and −0.9% in the plane and −1.7% along its normal", "values": {"valence_offset_eV": -0.13, "conduction_offset_eV": 2.35, "work_of_separation_J_per_m2": 1.4, "shortest_distance_across_A": 2.13, "interface_dipole_eV": 0.91, "alignment": "between types I and II, as the two valence edges are nearly level"}, "standard_errors": {"valence_offset_eV": 0.2, "conduction_offset_eV": 0.2, "interface_dipole_eV": 0.2}, "definitions": {"valence_offset_eV": "The film's valence edge less the substrate's.", "conduction_offset_eV": "The film's conduction edge less the substrate's.", "work_of_separation_J_per_m2": "The energy to part the interface into two relaxed slabs, with the film still strained.", "shortest_distance_across_A": "The shortest distance between an atom of the substrate and one of the film.", "interface_dipole_eV": "How far joining raises the film's levels against the substrate's, from where a common vacuum level puts them.", "standard_errors": "Rough allowances for tied endings, a field in a slab, charge in r²SCAN's bands or a semimetal's gap on the k-mesh. They aren't statistical, and leave out the method's own error."}, "search": ["the learned potential PET-MAD, with D3's dispersion, relaxed 32 placings, and has a work of separation of 1.31 J/m² for this one", "InN ends, before relaxing and in one cell of its face, in InN, InN at 1.0 Å", "Ag₂SO₄ ends, before relaxing and in one cell of its face, in O₂, Ag₂S at 0.9 Å, O₂ at 1.7 Å"], "other_endings": [], "bonding": "shortest distance across 2.13 Å (Ag–N, the film's atom first); contacts within 1.17 times their covalent radii and 0.7 Å of both atoms' shortest: Ag–N 4.9 per nm² at 2.13–2.30 Å, O–In 4.9 per nm² at 2.15–2.27 Å", "structure": {"cell_A": [[0.0, 5.723, 0.0], [-10.621, 0.0, 0.0], [0.0, 0.0, 56.0]], "symbols": "In N In N In N In N In N In N In N In N In N In N In N In N In N In N In N In N In N In N In N In N In N In N In N In N In N In N In N In N In N In N In N In N In N In N In N In N In N In N In N In N In N In N In N In N In N In N In N In N O O Ag Ag S O O O O Ag Ag S O O O O Ag Ag S O O O O Ag Ag S O O O O Ag Ag S O O O O Ag Ag S O O O O Ag Ag S O O O O Ag Ag S O O O O Ag Ag S O O O O Ag Ag S O O O O Ag Ag S O O O O Ag Ag S O O", "substrate_atoms": 96, "positions_from_the_learned_potential_A": [[-5.31, 5.55, 7.59], [-5.31, 3.54, 7.3], [-7.08, 2.88, 8.23], [-7.08, 0.72, 8.32], [-3.54, 5.71, 10.42], [-3.54, 3.56, 10.35], [-5.31, 2.89, 11.37], [-5.31, 0.71, 11.38], [-5.31, 0.01, 13.42], [-5.31, 3.57, 13.42], [-7.08, 2.87, 14.45], [-7.08, 0.7, 14.45], [-3.54, 0.01, 16.49], [-3.54, 3.57, 16.49], [-5.31, 2.87, 17.51], [-5.31, 0.7, 17.51], [-5.31, 0.01, 19.56], [-5.31, 3.57, 19.56], [-7.08, 2.87, 20.58], [-7.08, 0.7, 20.58], [-3.54, 0.01, 22.62], [-3.54, 3.57, 22.62], [-5.31, 2.87, 23.64], [-5.31, 0.7, 23.64], [-5.3, 0.03, 25.71], [-5.3, 3.58, 25.69], [-7.1, 2.87, 26.63], [-7.1, 0.71, 26.69], [-3.5, 0.03, 28.8], [-3.5, 3.59, 28.72], [-5.32, 2.84, 29.51], [-5.33, 0.74, 29.6], [-1.77, 5.55, 7.59], [-1.77, 3.54, 7.3], [-3.54, 2.88, 8.23], [-3.54, 0.72, 8.32], [-0.0, 5.71, 10.42], [-0.0, 3.56, 10.35], [-1.77, 2.89, 11.37], [-1.77, 0.71, 11.38], [-1.77, 0.01, 13.42], [-1.77, 3.57, 13.42], [-3.54, 2.87, 14.45], [-3.54, 0.7, 14.45], [-0.0, 0.01, 16.49], [-0.0, 3.57, 16.49], [-1.77, 2.87, 17.51], [-1.77, 0.7, 17.51], [-1.77, 0.01, 19.56], [-1.77, 3.57, 19.56], [-3.54, 2.87, 20.58], [-3.54, 0.7, 20.58], [-0.0, 0.01, 22.62], [-0.0, 3.57, 22.62], [-1.77, 2.87, 23.64], [-1.77, 0.7, 23.64], [-1.75, 0.02, 25.7], [-1.76, 3.58, 25.67], [-3.52, 2.87, 26.67], [-3.52, 0.71, 26.73], [-10.62, 5.72, 28.85], [-0.05, 3.56, 28.73], [-1.8, 2.82, 29.79], [-1.77, 0.69, 29.96], [-8.85, 5.55, 7.59], [-8.85, 3.54, 7.3], [-0.0, 2.88, 8.23], [-0.0, 0.72, 8.32], [-7.08, 5.71, 10.42], [-7.08, 3.56, 10.35], [-8.85, 2.89, 11.37], [-8.85, 0.71, 11.38], [-8.85, 0.01, 13.42], [-8.85, 3.57, 13.42], [-10.62, 2.87, 14.45], [-10.62, 0.7, 14.45], [-7.08, 0.01, 16.49], [-7.08, 3.57, 16.49], [-8.85, 2.87, 17.51], [-8.85, 0.7, 17.51], [-8.85, 0.01, 19.56], [-8.85, 3.57, 19.56], [-10.62, 2.87, 20.58], [-10.62, 0.7, 20.58], [-7.08, 0.01, 22.62], [-7.08, 3.57, 22.62], [-8.85, 2.87, 23.64], [-8.85, 0.7, 23.64], [-8.87, 0.02, 25.69], [-8.88, 3.58, 25.68], [-0.02, 2.86, 26.69], [-10.62, 0.7, 26.78], [-7.12, 0.02, 28.74], [-7.11, 3.6, 28.67], [-8.86, 2.82, 29.57], [-8.81, 0.72, 29.86], [-3.06, 5.41, 48.69], [-1.18, 3.81, 48.7], [-0.16, 1.8, 47.8], [-4.09, 1.69, 47.8], [-2.12, 4.61, 47.87], [-1.3, 5.53, 47.01], [-2.94, 3.69, 47.01], [-0.32, 2.31, 45.48], [-3.91, 1.18, 45.48], [-1.52, 0.28, 44.69], [-2.72, 3.21, 44.69], [-4.77, 0.32, 44.63], [-3.89, 5.2, 43.77], [-0.35, 4.02, 43.77], [-3.0, 2.58, 42.4], [-1.24, 0.91, 42.4], [-0.08, 4.61, 41.53], [-4.16, 4.59, 41.53], [-2.12, 1.74, 41.55], [-1.25, 2.6, 40.69], [-2.99, 0.89, 40.69], [-0.32, 5.18, 39.28], [-3.91, 4.03, 39.28], [-1.49, 3.16, 38.44], [-2.74, 0.32, 38.44], [-4.77, 3.18, 38.42], [-3.89, 2.34, 37.57], [-0.35, 1.15, 37.58], [-3.21, 4.99, 36.27], [-0.88, 4.35, 36.19], [-0.48, 1.75, 35.33], [-3.87, 1.53, 35.41], [-2.09, 4.57, 35.36], [-1.89, 5.7, 34.39], [-2.41, 3.33, 34.65], [-10.12, 2.39, 33.24], [-4.56, 4.38, 33.25], [-0.32, 0.8, 31.75], [-2.79, 5.68, 32.02], [-4.61, 3.12, 32.47], [-3.4, 3.02, 31.61], [-0.76, 3.72, 31.64], [-8.38, 2.54, 48.69], [-6.49, 0.95, 48.7], [-5.47, 4.66, 47.8], [-9.4, 4.56, 47.8], [-7.43, 1.75, 47.87], [-6.61, 2.67, 47.01], [-8.25, 0.82, 47.01], [-5.63, 5.18, 45.48], [-9.23, 4.04, 45.48], [-6.83, 3.14, 44.69], [-8.03, 0.35, 44.69], [-10.08, 3.18, 44.63], [-9.2, 2.34, 43.77], [-5.66, 1.15, 43.77], [-8.31, 5.45, 42.4], [-6.55, 3.77, 42.4], [-5.39, 1.75, 41.53], [-9.47, 1.73, 41.53], [-7.43, 4.61, 41.55], [-6.56, 5.46, 40.69], [-8.3, 3.75, 40.69], [-5.63, 2.32, 39.28], [-9.22, 1.17, 39.28], [-6.8, 0.3, 38.44], [-8.05, 3.19, 38.44], [-10.08, 0.31, 38.42], [-9.2, 5.2, 37.57], [-5.66, 4.02, 37.58], [-8.64, 2.02, 36.05], [-6.37, 1.24, 36.09], [-5.58, 4.75, 35.35], [-9.02, 4.57, 35.39], [-7.45, 1.78, 35.21], [-7.07, 3.04, 34.56], [-7.73, 0.73, 34.17], [-4.74, 1.92, 33.31], [-10.06, 4.82, 33.32], [-5.53, 0.19, 31.66], [-8.2, 0.71, 31.97], [-10.13, 3.64, 32.46], [-8.92, 3.66, 31.57], [-5.82, 3.23, 31.58]], "relaxed_positions_A": [[-5.31, 5.55, 7.59], [-5.31, 3.54, 7.3], [-7.08, 2.88, 8.23], [-7.08, 0.72, 8.32], [-3.54, 5.71, 10.42], [-3.54, 3.56, 10.35], [-5.31, 2.89, 11.37], [-5.31, 0.71, 11.38], [-5.31, 0.01, 13.42], [-5.31, 3.57, 13.42], [-7.08, 2.87, 14.45], [-7.08, 0.7, 14.45], [-3.54, 0.01, 16.49], [-3.54, 3.57, 16.49], [-5.31, 2.87, 17.51], [-5.31, 0.7, 17.51], [-5.31, 0.01, 19.56], [-5.31, 3.57, 19.56], [-7.08, 2.87, 20.58], [-7.08, 0.7, 20.58], [-3.54, 0.01, 22.62], [-3.54, 3.57, 22.62], [-5.31, 2.87, 23.64], [-5.31, 0.7, 23.64], [-5.29, 0.03, 25.71], [-5.29, 3.58, 25.68], [-7.08, 2.87, 26.64], [-7.09, 0.71, 26.68], [-3.48, 0.03, 28.81], [-3.48, 3.6, 28.73], [-5.3, 2.84, 29.55], [-5.3, 0.73, 29.61], [-1.77, 5.55, 7.59], [-1.77, 3.54, 7.3], [-3.54, 2.88, 8.23], [-3.54, 0.72, 8.32], [-0.0, 5.71, 10.42], [-0.0, 3.56, 10.35], [-1.77, 2.89, 11.37], [-1.77, 0.71, 11.38], [-1.77, 0.01, 13.42], [-1.77, 3.57, 13.42], [-3.54, 2.87, 14.45], [-3.54, 0.7, 14.45], [0.0, 0.01, 16.49], [0.0, 3.57, 16.49], [-1.77, 2.87, 17.51], [-1.77, 0.7, 17.51], [-1.77, 0.01, 19.56], [-1.77, 3.57, 19.56], [-3.54, 2.87, 20.58], [-3.54, 0.7, 20.58], [0.0, 0.01, 22.62], [0.0, 3.57, 22.62], [-1.77, 2.87, 23.64], [-1.77, 0.7, 23.64], [-1.75, 0.02, 25.7], [-1.76, 3.58, 25.67], [-3.51, 2.88, 26.69], [-3.51, 0.71, 26.73], [-10.61, 5.72, 28.84], [-0.05, 3.57, 28.73], [-1.79, 2.84, 29.81], [-1.75, 0.71, 29.94], [-8.85, 5.55, 7.59], [-8.85, 3.54, 7.3], [0.0, 2.88, 8.23], [-0.0, 0.72, 8.32], [-7.08, 5.71, 10.42], [-7.08, 3.56, 10.35], [-8.85, 2.89, 11.37], [-8.85, 0.71, 11.38], [-8.85, 0.01, 13.42], [-8.85, 3.57, 13.42], [-10.62, 2.87, 14.45], [-10.62, 0.7, 14.45], [-7.08, 0.01, 16.49], [-7.08, 3.57, 16.49], [-8.85, 2.87, 17.51], [-8.85, 0.7, 17.51], [-8.85, 0.01, 19.56], [-8.85, 3.57, 19.56], [-10.62, 2.87, 20.58], [-10.62, 0.7, 20.58], [-7.08, 0.01, 22.62], [-7.08, 3.57, 22.62], [-8.85, 2.87, 23.64], [-8.85, 0.7, 23.64], [-8.86, 0.02, 25.69], [-8.87, 3.57, 25.68], [-0.01, 2.87, 26.69], [-10.61, 0.7, 26.76], [-7.11, 0.02, 28.75], [-7.09, 3.6, 28.67], [-8.85, 2.82, 29.56], [-8.82, 0.73, 29.85], [-3.1, 5.45, 48.69], [-1.22, 3.85, 48.69], [-0.2, 1.84, 47.79], [-4.12, 1.73, 47.79], [-2.16, 4.65, 47.87], [-1.34, 5.57, 47.0], [-2.98, 3.73, 47.0], [-0.36, 2.35, 45.47], [-3.95, 1.22, 45.47], [-1.56, 0.32, 44.69], [-2.76, 3.26, 44.69], [-4.81, 0.36, 44.62], [-3.93, 5.24, 43.77], [-0.39, 4.06, 43.77], [-3.04, 2.62, 42.39], [-1.27, 0.95, 42.39], [-0.12, 4.65, 41.53], [-4.19, 4.63, 41.52], [-2.16, 1.78, 41.54], [-1.29, 2.64, 40.69], [-3.03, 0.93, 40.68], [-0.36, 5.22, 39.28], [-3.95, 4.07, 39.28], [-1.53, 3.2, 38.44], [-2.78, 0.36, 38.44], [-4.81, 3.22, 38.42], [-3.93, 2.38, 37.57], [-0.39, 1.19, 37.57], [-3.23, 4.98, 36.28], [-0.9, 4.31, 36.21], [-0.47, 1.7, 35.32], [-3.88, 1.49, 35.44], [-2.11, 4.54, 35.38], [-1.89, 5.66, 34.4], [-2.45, 3.3, 34.66], [-10.18, 2.4, 33.23], [-4.68, 4.35, 33.27], [-0.31, 0.81, 31.72], [-2.73, 5.59, 32.16], [-4.68, 3.07, 32.5], [-3.48, 3.05, 31.62], [-0.78, 3.75, 31.62], [-8.41, 2.59, 48.69], [-6.53, 0.99, 48.69], [-5.51, 4.7, 47.79], [-9.44, 4.6, 47.79], [-7.47, 1.79, 47.87], [-6.65, 2.71, 47.0], [-8.29, 0.86, 47.0], [-5.67, 5.22, 45.47], [-9.26, 4.08, 45.47], [-6.87, 3.19, 44.69], [-8.07, 0.39, 44.69], [-10.12, 3.22, 44.62], [-9.24, 2.38, 43.77], [-5.7, 1.19, 43.77], [-8.35, 5.49, 42.39], [-6.59, 3.81, 42.39], [-5.43, 1.79, 41.53], [-9.5, 1.77, 41.52], [-7.47, 4.65, 41.54], [-6.6, 5.5, 40.69], [-8.34, 3.8, 40.68], [-5.67, 2.36, 39.28], [-9.26, 1.21, 39.28], [-6.84, 0.34, 38.44], [-8.09, 3.23, 38.44], [-10.12, 0.35, 38.42], [-9.24, 5.24, 37.57], [-5.7, 4.06, 37.57], [-8.69, 2.12, 36.08], [-6.42, 1.29, 36.13], [-5.65, 4.84, 35.36], [-9.04, 4.62, 35.39], [-7.49, 1.84, 35.24], [-7.07, 3.07, 34.56], [-7.79, 0.77, 34.22], [-4.73, 1.87, 33.33], [-10.06, 4.84, 33.3], [-5.45, 0.11, 31.64], [-8.17, 0.74, 32.0], [-10.15, 3.65, 32.45], [-8.95, 3.63, 31.55], [-5.9, 3.11, 31.61]], "largest_force_eV_per_A": 0.041}, "notes_on_the_results": {"warnings": ["r²SCAN all but closes InN's gap, so its edges are less sure.", "In r²SCAN's narrower gaps the two crystals' bands overlap, so charge that passes between them may make the offsets too small.", "The joined cell has rearranged, moving an atom of O in Ag₂SO₄ by 3.6 Å, and another search could end elsewhere.", "Alone, the slab of Ag₂SO₄ has rearranged, moving an atom of O by 1.5 Å. Its bare levels are that slab's, and the work is measured against it."]}, "run_times": ["structure search with the learned potential PET-MAD and D3 (180 atoms): 697 s on 16 vCPUs (AMD EPYC).", "r²SCAN+rVV10 potentials and edges of a bulk crystal in our DFT code, 2 runs (4 to 14 atoms): 4 to 7 s each on 16 vCPUs (AMD EPYC).", "HSE06 band edges of a bulk crystal in our DFT code, 2 runs (4 to 14 atoms): 6 to 24 s each on 16 vCPUs (AMD EPYC).", "r²SCAN+rVV10 relaxation of a slab in our DFT code, 3 runs (84 to 180 atoms): 94 to 884 s each on 16 vCPUs (Intel Xeon).", "r²SCAN+rVV10 single point of a slab in our DFT code, 3 runs (84 to 180 atoms): 46 to 285 s each on 16 vCPUs (Intel Xeon)."]}